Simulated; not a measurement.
{"material": "R3m MoS₂(0001) on Pm-3m Rb₃AuO(110)", "family": "junctions of semiconductors and insulators", "design": {"substrate": "Rb3AuO", "film": "MoS2 R3m", "fit": 1}, "method": "One abrupt interface between two stoichiometric slabs in vacuum, at 0 K, with the film strained to the substrate. Indices are on the axes of each space group's standard setting. Each crystal was relaxed beforehand in r²SCAN+rVV10 in VASP. The learned potential PET-MAD ranked its faces and endings, and with D3 chose the arrangement, and but for magnetic metals and some other magnets set the film's thinning and inner displacements and each slab's far face, which DFT holds as they are. r²SCAN+rVV10 in our DFT code (PAW, 480 eV, dipole correction) relaxed up to 6 Å on each side of the interface, and the same atoms of each slab alone, for up to three pairs of endings. The values are those of the pair with the highest work of separation less the cost of its two cuts, which is the potential's less what the bare slabs gain in DFT. Band edges are those of the unstrained bulk crystals in HSE06, plus any spin–orbit shift from r²SCAN in VASP, lined up by the atoms' potentials in each slab's middle, and followed to the interface along any field there.", "check_against_measurements": {"summary": "The valence offsets were compared with published measurements on 103 pairs, whatever face was measured, and the conduction offsets on 40, many of them derived from measured gaps. They were 0.91 and 0.93 eV off (root mean square). Half of the valence offsets were within 0.38 eV, but 19 missed by over 1 eV, and the worst by 3.9 eV. Sorted afterwards, those with a face that is said to be made neutral by a partly filled plane, or with a warning of a field, did no better than predicting no change, and those with a gap of over 6 eV were about 1.2 eV off. The work and the dipole are unchecked. About a fifth of the library was added after this comparison: most of its magnets, ordered alloys and semimetals, every crystal of over 24 atoms, and those with Pr, Nd or a noble gas.", "properties": {"valence offset": {"bar": "missed, with a mean error in a change of 0.92 eV, against a bar of 0.35 and 1.76 for predicting no change", "least_change_taken_as_resolved": "0.95 eV"}, "conduction offset": {"bar": "missed, with a mean error in a change of 0.70 eV, against a bar of 0.35 and 1.42 for predicting no change", "least_change_taken_as_resolved": "0.95 eV"}}}, "known_limit": "Our DFT code often warns that a k-mesh, which is shifted off Γ, lacks the crystal's symmetry. For 107 bulk crystals with that warning, the HSE06 gaps were within 0.1 eV of VASP's. Its effect on the slabs is untested.", "warnings": ["Nothing tests how far the two crystals would react in time, or whether this interface could be grown. Other faces, endings or oxygen contents can give very different values."], "caution": "Some of these results are doubtful; see the notes after them.", "substrate": {"formula": "Rb3AuO", "space_group": "Pm-3m", "lattice_lengths_A": [5.462, 5.462, 5.462], "face": "(110)", "cells_in_the_ending": 1, "outer_planes_before_relaxing": "Rb, RbAuO at 1.9 Å (the cut goes through a plane of Rb₂, and leaves it partly filled, with Rb)", "on_the_relaxed_bare_face": "each element's outermost atom lies at a depth of 0.0 Å for Rb, 1.4 Å for O and 1.7 Å for Au", "hse06_gap_eV": 0.97, "r2scan_rvv10_gap_without_spin_orbit_coupling_eV": 0.21, "spin_orbit_coupling_included": true, "bare_ionisation_energy_eV": 1.97, "bare_electron_affinity_eV": 1.0}, "film": {"formula": "MoS2", "space_group": "R3m", "lattice_lengths_A": [3.178, 3.178, 18.608], "face": "(0001)", "cells_in_the_ending": 1, "outer_planes_before_relaxing": "S, Mo at 1.6 Å", "on_the_relaxed_bare_face": "each element's outermost atom lies at a depth of 0.0 Å for S and 1.6 Å for Mo", "note": "The lattice lengths are the unstrained crystal's, and the bare levels the strained film's.", "hse06_gap_eV": 1.41, "r2scan_rvv10_gap_without_spin_orbit_coupling_eV": 1.02, "spin_orbit_coupling_included": true, "bare_ionisation_energy_eV": 5.65, "bare_electron_affinity_eV": 4.24}, "fit": "10 cells of MoS₂(0001) on 2 of Rb₃AuO(110), with [10-10] along [001], in 84.4 Å² and 180 atoms; the film is strained by −0.8% and −2.8% in the plane and +1.2% along its normal", "values": {"valence_offset_eV": -0.47, "conduction_offset_eV": -0.03, "work_of_separation_J_per_m2": 0.38, "shortest_distance_across_A": 3.25, "interface_dipole_eV": 3.21, "alignment": "between types I and II, as the two conduction edges are nearly level"}, "standard_errors": {"valence_offset_eV": 0.2, "conduction_offset_eV": 0.2, "interface_dipole_eV": 0.2}, "definitions": {"valence_offset_eV": "The film's valence edge less the substrate's.", "conduction_offset_eV": "The film's conduction edge less the substrate's.", "work_of_separation_J_per_m2": "The energy to part the interface into two relaxed slabs, with the film still strained.", "shortest_distance_across_A": "The shortest distance between an atom of the substrate and one of the film.", "interface_dipole_eV": "How far joining raises the film's levels against the substrate's, from where a common vacuum level puts them.", "standard_errors": "Rough allowances for tied endings, a field in a slab, charge in r²SCAN's bands or a semimetal's gap on the k-mesh. They aren't statistical, and leave out the method's own error."}, "search": ["the learned potential PET-MAD, with D3's dispersion, relaxed 32 placings, and has a work of separation of 0.53 J/m² for this one", "Rb₃AuO ends, before relaxing and in one cell of its face, in Rb, RbAuO at 1.9 Å (the cut goes through a plane of Rb₂, and leaves it partly filled, with Rb)", "MoS₂ ends, before relaxing and in one cell of its face, in S, Mo at 1.6 Å"], "other_endings": [], "bonding": "shortest distance across 3.25 Å (S–Rb, the film's atom first); contacts within 1.17 times their covalent radii and 0.7 Å of both atoms' shortest: S–Rb 9.5 per nm² at 3.25–3.72 Å", "structure": {"cell_A": [[5.462, 0.0, 0.0], [0.0, 15.45, 0.0], [0.0, 0.0, 60.48]], "symbols": "Rb Rb Au O Rb Rb Rb Au O Rb Rb Rb Au O Rb Rb Rb Au O Rb Rb Rb Au O Rb Rb Rb Au O Rb Rb Rb Au O Rb Rb Rb Au O Rb Rb Rb Au O Rb Rb Rb Au O Rb Rb Rb Au O Rb Rb Rb Au O Rb S Mo S S Mo S S Mo S S Mo S S Mo S S Mo S S Mo S S Mo S S Mo S S Mo S S Mo S S Mo S S Mo S S Mo S S Mo S S Mo S S Mo S S Mo S S Mo S S Mo S S Mo S S Mo S S Mo S S Mo S S Mo S S Mo S S Mo S S Mo S S Mo S S Mo S S Mo S S Mo S S Mo S S Mo S S Mo S S Mo S S Mo S S Mo S S Mo S S Mo S", "substrate_atoms": 60, "positions_from_the_learned_potential_A": [[2.73, 2.15, 6.84], [0.0, 14.99, 8.25], [5.46, 3.55, 8.6], [2.73, 0.12, 8.3], [2.73, 5.57, 10.02], [2.74, 1.66, 10.52], [0.0, 3.86, 12.18], [0.0, 0.0, 12.18], [2.73, 3.86, 12.18], [2.73, 1.93, 14.11], [2.73, 5.79, 14.11], [0.0, 0.0, 16.04], [0.0, 3.86, 16.04], [2.73, 0.0, 16.04], [2.73, 5.79, 17.97], [2.73, 1.93, 17.97], [0.0, 3.86, 19.9], [0.0, 0.0, 19.9], [2.73, 3.86, 19.9], [2.73, 1.93, 21.83], [2.73, 5.79, 21.83], [0.0, 0.0, 23.76], [0.0, 3.86, 23.76], [2.73, 0.0, 23.76], [2.72, 5.54, 25.52], [2.73, 1.76, 25.98], [5.42, 3.36, 28.39], [0.03, 15.18, 27.25], [2.68, 3.92, 27.64], [2.6, 6.16, 28.98], [2.73, 9.88, 6.84], [0.0, 7.26, 8.25], [5.46, 11.28, 8.6], [2.73, 7.84, 8.3], [2.73, 13.29, 10.02], [2.74, 9.39, 10.52], [0.0, 11.59, 12.18], [0.0, 7.72, 12.18], [2.73, 11.59, 12.18], [2.73, 9.66, 14.11], [2.73, 13.52, 14.11], [0.0, 7.72, 16.04], [0.0, 11.59, 16.04], [2.73, 7.72, 16.04], [2.73, 13.52, 17.97], [2.73, 9.66, 17.97], [0.0, 11.59, 19.9], [0.0, 7.72, 19.9], [2.73, 11.59, 19.9], [2.73, 9.66, 21.83], [2.73, 13.52, 21.83], [0.0, 7.72, 23.76], [0.0, 11.59, 23.76], [2.73, 7.72, 23.76], [2.73, 13.26, 25.52], [2.71, 9.51, 26.0], [0.01, 11.13, 28.42], [5.39, 7.48, 27.26], [2.73, 11.69, 27.66], [2.82, 13.95, 29.01], [4.06, 6.42, 53.64], [0.41, 6.42, 52.07], [4.06, 6.43, 50.5], [3.13, 4.88, 47.46], [4.94, 4.88, 45.89], [3.13, 4.88, 44.32], [4.95, 4.88, 41.18], [4.03, 6.42, 39.61], [4.95, 4.88, 38.04], [4.03, 6.42, 35.01], [0.39, 6.42, 33.45], [4.05, 6.42, 31.89], [4.06, 9.51, 53.64], [0.41, 9.51, 52.07], [4.06, 9.52, 50.5], [3.13, 7.97, 47.46], [4.94, 7.97, 45.89], [3.13, 7.97, 44.32], [4.95, 7.97, 41.18], [4.03, 9.51, 39.61], [4.95, 7.97, 38.04], [4.03, 9.51, 35.01], [0.38, 9.51, 33.44], [4.03, 9.5, 31.87], [1.32, 7.97, 53.64], [3.14, 7.97, 52.07], [1.32, 7.97, 50.5], [0.4, 6.42, 47.46], [2.21, 6.42, 45.89], [0.4, 6.42, 44.32], [2.22, 6.42, 41.18], [1.3, 7.97, 39.61], [2.22, 6.42, 38.04], [1.3, 7.96, 35.01], [3.12, 7.96, 33.44], [1.3, 7.96, 31.87], [4.06, 12.6, 53.64], [0.41, 12.6, 52.07], [4.06, 12.61, 50.5], [3.13, 11.06, 47.46], [4.94, 11.06, 45.89], [3.13, 11.06, 44.32], [4.95, 11.06, 41.18], [4.03, 12.6, 39.61], [4.95, 11.06, 38.04], [4.02, 12.6, 35.0], [0.38, 12.59, 33.44], [4.03, 12.58, 31.87], [1.32, 11.06, 53.64], [3.14, 11.06, 52.07], [1.32, 11.06, 50.5], [0.4, 9.51, 47.46], [2.21, 9.51, 45.89], [0.4, 9.51, 44.32], [2.22, 9.51, 41.18], [1.3, 11.06, 39.61], [2.22, 9.51, 38.04], [1.3, 11.05, 35.0], [3.11, 11.04, 33.43], [1.3, 11.05, 31.87], [4.06, 0.24, 53.64], [0.41, 0.24, 52.07], [4.06, 0.25, 50.5], [3.13, 14.15, 47.46], [4.94, 14.15, 45.89], [3.13, 14.15, 44.32], [4.95, 14.15, 41.18], [4.03, 0.24, 39.61], [4.95, 14.15, 38.04], [4.02, 0.24, 35.0], [0.38, 0.24, 33.43], [4.03, 0.24, 31.86], [1.32, 14.15, 53.64], [3.14, 14.15, 52.07], [1.32, 14.15, 50.5], [0.4, 12.6, 47.46], [2.21, 12.6, 45.89], [0.4, 12.6, 44.32], [2.22, 12.6, 41.18], [1.3, 14.15, 39.61], [2.22, 12.6, 38.04], [1.29, 14.14, 35.0], [3.11, 14.14, 33.43], [1.28, 14.14, 31.88], [4.06, 3.33, 53.64], [0.41, 3.33, 52.07], [4.06, 3.34, 50.5], [3.13, 1.79, 47.46], [4.94, 1.79, 45.89], [3.13, 1.79, 44.32], [4.95, 1.79, 41.18], [4.03, 3.33, 39.61], [4.95, 1.79, 38.04], [4.03, 3.32, 35.01], [0.38, 3.32, 33.43], [4.03, 3.33, 31.87], [1.32, 1.79, 53.64], [3.14, 1.79, 52.07], [1.32, 1.79, 50.5], [0.4, 0.24, 47.46], [2.21, 0.24, 45.89], [0.4, 0.24, 44.32], [2.22, 0.24, 41.18], [1.3, 1.79, 39.61], [2.22, 0.24, 38.04], [1.3, 1.78, 35.0], [3.11, 1.78, 33.43], [1.3, 1.78, 31.86], [1.32, 4.88, 53.64], [3.14, 4.88, 52.07], [1.32, 4.88, 50.5], [0.4, 3.33, 47.46], [2.21, 3.33, 45.89], [0.4, 3.33, 44.32], [2.22, 3.33, 41.18], [1.3, 4.88, 39.61], [2.22, 3.33, 38.04], [1.3, 4.87, 35.01], [3.11, 4.87, 33.44], [1.29, 4.87, 31.88]], "relaxed_positions_A": [[2.73, 2.15, 6.84], [0.0, 14.99, 8.25], [5.46, 3.55, 8.6], [2.73, 0.12, 8.3], [2.73, 5.57, 10.02], [2.74, 1.66, 10.52], [0.0, 3.86, 12.18], [0.0, 0.0, 12.18], [2.73, 3.86, 12.18], [2.73, 1.93, 14.11], [2.73, 5.79, 14.11], [0.0, 0.0, 16.04], [0.0, 3.86, 16.04], [2.73, 0.0, 16.04], [2.73, 5.79, 17.97], [2.73, 1.93, 17.97], [0.0, 3.86, 19.9], [0.0, 0.0, 19.9], [2.73, 3.86, 19.9], [2.73, 1.93, 21.83], [2.73, 5.79, 21.83], [0.0, 0.0, 23.76], [0.0, 3.86, 23.76], [2.73, 0.0, 23.76], [2.72, 5.53, 25.51], [2.73, 1.77, 25.99], [5.43, 3.34, 28.39], [0.04, 15.21, 27.24], [2.69, 3.94, 27.66], [2.59, 6.16, 28.98], [2.73, 9.88, 6.84], [0.0, 7.26, 8.25], [5.46, 11.28, 8.6], [2.73, 7.84, 8.3], [2.73, 13.29, 10.02], [2.74, 9.39, 10.52], [0.0, 11.59, 12.18], [0.0, 7.72, 12.18], [2.73, 11.59, 12.18], [2.73, 9.66, 14.11], [2.73, 13.52, 14.11], [0.0, 7.72, 16.04], [0.0, 11.59, 16.04], [2.73, 7.72, 16.04], [2.73, 13.52, 17.97], [2.73, 9.66, 17.97], [0.0, 11.59, 19.9], [0.0, 7.72, 19.9], [2.73, 11.59, 19.9], [2.73, 9.66, 21.83], [2.73, 13.52, 21.83], [0.0, 7.72, 23.76], [0.0, 11.59, 23.76], [2.73, 7.72, 23.76], [2.73, 13.26, 25.51], [2.71, 9.5, 26.01], [0.01, 11.11, 28.4], [5.39, 7.49, 27.25], [2.73, 11.69, 27.67], [2.82, 13.93, 28.98], [4.06, 6.42, 53.7], [0.42, 6.41, 52.13], [4.06, 6.42, 50.56], [3.14, 4.87, 47.52], [4.95, 4.87, 45.95], [3.14, 4.87, 44.38], [4.96, 4.87, 41.24], [4.04, 6.41, 39.67], [4.96, 4.87, 38.1], [4.03, 6.41, 35.01], [0.39, 6.42, 33.44], [4.05, 6.42, 31.87], [4.06, 9.51, 53.7], [0.42, 9.5, 52.13], [4.06, 9.51, 50.56], [3.14, 7.96, 47.52], [4.95, 7.96, 45.95], [3.14, 7.96, 44.38], [4.96, 7.96, 41.24], [4.04, 9.5, 39.67], [4.96, 7.96, 38.1], [4.03, 9.51, 35.01], [0.38, 9.51, 33.43], [4.03, 9.5, 31.84], [1.33, 7.96, 53.7], [3.15, 7.96, 52.13], [1.33, 7.96, 50.56], [0.41, 6.41, 47.52], [2.22, 6.41, 45.95], [0.41, 6.41, 44.38], [2.23, 6.41, 41.24], [1.31, 7.96, 39.67], [2.23, 6.41, 38.1], [1.3, 7.97, 35.01], [3.12, 7.96, 33.43], [1.3, 7.96, 31.85], [4.06, 12.6, 53.7], [0.42, 12.59, 52.13], [4.06, 12.6, 50.56], [3.14, 11.05, 47.52], [4.95, 11.05, 45.95], [3.14, 11.05, 44.38], [4.96, 11.05, 41.24], [4.04, 12.59, 39.67], [4.96, 11.05, 38.1], [4.03, 12.6, 35.0], [0.38, 12.59, 33.43], [4.04, 12.58, 31.85], [1.33, 11.05, 53.7], [3.15, 11.05, 52.13], [1.33, 11.05, 50.56], [0.41, 9.5, 47.52], [2.22, 9.5, 45.95], [0.41, 9.5, 44.38], [2.23, 9.5, 41.24], [1.31, 11.05, 39.67], [2.23, 9.5, 38.1], [1.3, 11.05, 35.01], [3.11, 11.05, 33.43], [1.3, 11.05, 31.85], [4.06, 0.24, 53.7], [0.42, 0.23, 52.13], [4.06, 0.24, 50.56], [3.14, 14.14, 47.52], [4.95, 14.14, 45.95], [3.14, 14.14, 44.38], [4.96, 14.14, 41.24], [4.04, 0.23, 39.67], [4.96, 14.14, 38.1], [4.02, 0.24, 35.0], [0.37, 0.24, 33.43], [4.03, 0.24, 31.84], [1.33, 14.14, 53.7], [3.15, 14.14, 52.13], [1.33, 14.14, 50.56], [0.41, 12.59, 47.52], [2.22, 12.59, 45.95], [0.41, 12.59, 44.38], [2.23, 12.59, 41.24], [1.31, 14.14, 39.67], [2.23, 12.59, 38.1], [1.3, 14.14, 35.0], [3.11, 14.14, 33.42], [1.28, 14.14, 31.86], [4.06, 3.33, 53.7], [0.42, 3.32, 52.13], [4.06, 3.33, 50.56], [3.14, 1.78, 47.52], [4.95, 1.78, 45.95], [3.14, 1.78, 44.38], [4.96, 1.78, 41.24], [4.04, 3.32, 39.67], [4.96, 1.78, 38.1], [4.03, 3.32, 35.0], [0.38, 3.32, 33.42], [4.03, 3.33, 31.84], [1.33, 1.78, 53.7], [3.15, 1.78, 52.13], [1.33, 1.78, 50.56], [0.41, 0.23, 47.52], [2.22, 0.23, 45.95], [0.41, 0.23, 44.38], [2.23, 0.23, 41.24], [1.31, 1.78, 39.67], [2.23, 0.23, 38.1], [1.3, 1.78, 35.0], [3.11, 1.78, 33.42], [1.29, 1.78, 31.84], [1.33, 4.87, 53.7], [3.15, 4.87, 52.13], [1.33, 4.87, 50.56], [0.41, 3.32, 47.52], [2.22, 3.32, 45.95], [0.41, 3.32, 44.38], [2.23, 3.32, 41.24], [1.31, 4.87, 39.67], [2.23, 3.32, 38.1], [1.3, 4.86, 35.01], [3.12, 4.87, 33.43], [1.3, 4.87, 31.85]], "largest_force_eV_per_A": 0.04}, "notes_on_the_results": {"warnings": ["Rb₃AuO's bare levels, and so the dipole, are those of its partly filled plane, and may be far from a real surface's. So may the line-up, where the crystals hardly bond.", "In r²SCAN's narrower gaps the two crystals' bands overlap, so charge that passes between them may make the offsets too small."]}, "run_times": ["structure search with the learned potential PET-MAD and D3 (180 atoms): 203 s on 16 vCPUs (AMD EPYC).", "r²SCAN+rVV10 potentials and edges of a bulk crystal in our DFT code, 2 runs (3 to 5 atoms): 9 to 10 s each on 16 vCPUs (AMD EPYC, Intel Xeon).", "HSE06 band edges of a bulk crystal in our DFT code, 2 runs (3 to 5 atoms): 9 to 17 s each on 16 vCPUs (AMD EPYC).", "r²SCAN+rVV10 relaxation of a slab in our DFT code, 3 runs (60 to 180 atoms): 115 to 428 s each on 16 vCPUs (Intel Xeon).", "r²SCAN+rVV10 single point of a slab in our DFT code, 3 runs (60 to 180 atoms): 65 to 265 s each on 16 vCPUs (Intel Xeon)."]}